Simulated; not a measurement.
{"material": "R-3m Bi₂Te₂Se(0001) on I-42d CuPN₂(100)", "family": "junctions of semiconductors and insulators", "design": {"substrate": "CuPN2", "film": "Bi2Te2Se", "fit": 1}, "method": "One abrupt interface between two stoichiometric slabs in vacuum, at 0 K, with the film strained to the substrate. Indices are on the axes of each space group's standard setting. Each crystal was relaxed beforehand in r²SCAN+rVV10 in VASP. The learned potential PET-MAD ranked its faces and endings, and with D3 chose the arrangement, and but for magnetic metals and some other magnets set the film's thinning and inner displacements and each slab's far face, which DFT holds as they are. r²SCAN+rVV10 in our DFT code (PAW, 480 eV, dipole correction) relaxed up to 6 Å on each side of the interface, and the same atoms of each slab alone, for up to three pairs of endings. The values are those of the pair with the highest work of separation less the cost of its two cuts, which is the potential's less what the bare slabs gain in DFT. That pair's bare substrate is then looked up in a table, made once beforehand, of the slabs that this library's calculations relaxed for the same cut of that face. The lowest in the same cell and on the same k-mesh is taken, unless one on another mesh, or in a smaller cell that tiles this one, is clearly lower. Any with more paired anions is passed over. The table's slab is run as it stands, in this cell and on this k-mesh, and here it's 0.13 J/m² lower than the search's own. So the work of separation, the substrate's bare levels and the dipole are that slab's. The bare film is the search's own, and may not be its lowest. The film is then joined to that slab again, as it is wherever under 0.5 J/m² of work is left. On that build the new cell ends 0.11 J/m² below the first, so it's reported, and its positions from the learned potential are that placing's. The single points of both bare slabs are then that build's too, as are the bulk runs that line the slabs up. HSE06's edges are from an earlier build, and keep the places that they have there against the middle of r²SCAN+rVV10's gap. Band edges are those of the unstrained bulk crystals in HSE06, plus any spin–orbit shift, lined up by the atoms' potentials in each slab's middle, and followed to the interface along any field there. The spin–orbit shifts of Bi₂Te₂Se are HSE06's own, on that build. They're how far the whole zone's edges move, against the mean potential, when the coupling is turned on. The spin–orbit shifts of CuPN₂ are from r²SCAN in VASP.", "check_against_measurements": {"summary": "The valence offsets were compared with published measurements on 103 pairs, whatever face was measured, and the conduction offsets on 40, many of them derived from measured gaps. They were 0.91 and 0.93 eV off (root mean square). Half of the valence offsets were within 0.38 eV, but 19 missed by over 1 eV, and the worst by 3.9 eV. Sorted afterwards, those with a face that is said to be made neutral by a partly filled plane, or with a warning of a field, did no better than predicting no change, and those with a gap of over 6 eV were about 1.2 eV off. The work and the dipole are unchecked. About a fifth of the library was added after this comparison: most of its magnets, ordered alloys and semimetals, every crystal of over 24 atoms, and those with Pr, Nd or a noble gas.", "properties": {"valence offset": {"bar": "missed, with a mean error in a change of 0.92 eV, against a bar of 0.35 and 1.76 for predicting no change", "least_change_taken_as_resolved": "0.95 eV"}, "conduction offset": {"bar": "missed, with a mean error in a change of 0.70 eV, against a bar of 0.35 and 1.42 for predicting no change", "least_change_taken_as_resolved": "0.95 eV"}}}, "known_limit": "Our DFT code often warns that a k-mesh, which is shifted off Γ, lacks the crystal's symmetry. For 107 bulk crystals with that warning, the HSE06 gaps were within 0.1 eV of VASP's. Its effect on the slabs is untested.", "warnings": ["Nothing tests how far the two crystals would react in time, or whether this interface could be grown. Other faces, endings or oxygen contents can give very different values."], "caution": "Some of these results are doubtful; see the notes after them.", "substrate": {"formula": "CuPN2", "space_group": "I-42d", "lattice_lengths_A": [4.45, 4.45, 7.667], "face": "(100)", "cells_in_the_ending": 1, "outer_planes_before_relaxing": "CuP, N at 0.7 Å, N₂ at 1.1 Å, N at 1.5 Å (the cut goes through a plane of Cu₂P₂, and leaves it partly filled, with CuP)", "on_the_relaxed_bare_face": "each element's outermost atom lies at a depth of 0.0 Å for N, 0.6 Å for Cu and 0.8 Å for P", "hse06_gap_eV": 3.29, "r2scan_rvv10_gap_without_spin_orbit_coupling_eV": 2.11, "spin_orbit_coupling_included": true, "bare_ionisation_energy_eV": null, "bare_electron_affinity_eV": null}, "film": {"formula": "Bi2Te2Se", "space_group": "R-3m", "lattice_lengths_A": [4.306, 4.306, 30.945], "face": "(0001)", "cells_in_the_ending": 1, "outer_planes_before_relaxing": "Te, Bi at 1.8 Å", "on_the_relaxed_bare_face": "each element's outermost atom lies at a depth of 0.0 Å for Te, 1.7 Å for Bi and 3.5 Å for Se", "note": "The lattice lengths are the unstrained crystal's, and the bare levels the strained film's.", "hse06_gap_eV": 0.24, "r2scan_rvv10_gap_without_spin_orbit_coupling_eV": 0.54, "spin_orbit_coupling_included": true, "bare_ionisation_energy_eV": 5.5, "bare_electron_affinity_eV": 5.26}, "fit": "2 cells of Bi₂Te₂Se(0001) on 1 of CuPN₂(100), with [1-210] along [010], in 34.1 Å² and 94 atoms; the film is strained by +3.3% and +2.8% in the plane and −2.9% along its normal", "values": {"valence_offset_eV": null, "conduction_offset_eV": null, "work_of_separation_J_per_m2": null, "shortest_distance_across_A": 2.59, "interface_dipole_eV": null, "alignment": null}, "standard_errors": {"valence_offset_eV": null, "conduction_offset_eV": null, "interface_dipole_eV": null}, "definitions": {"valence_offset_eV": "The film's valence edge less the substrate's.", "conduction_offset_eV": "The film's conduction edge less the substrate's.", "work_of_separation_J_per_m2": "The energy to part the interface into two relaxed slabs, with the film still strained.", "shortest_distance_across_A": "The shortest distance between an atom of the substrate and one of the film.", "interface_dipole_eV": "How far joining raises the film's levels against the substrate's, from where a common vacuum level puts them.", "standard_errors": "Rough allowances for tied endings, a field in a slab, charge in r²SCAN's bands or a semimetal's gap on the k-mesh. They aren't statistical, and leave out the method's own error."}, "search": ["CuPN₂ ends, before relaxing and in one cell of its face, in CuP, N at 0.7 Å, N₂ at 1.1 Å, N at 1.5 Å (the cut goes through a plane of Cu₂P₂, and leaves it partly filled, with CuP)", "Bi₂Te₂Se ends, before relaxing and in one cell of its face, in Te, Bi at 1.8 Å"], "other_endings": [], "bonding": "shortest distance across 2.59 Å (Te–Cu, the film's atom first); contacts within 1.17 times their covalent radii and 0.7 Å of both atoms' shortest: Te–Cu 2.9 per nm² at 2.59 Å", "structure": {"cell_A": [[4.45, 0.0, 0.0], [0.0, 7.667, 0.0], [0.0, 0.0, 60.48]], "symbols": "Cu P N N N N Cu Cu P P N N N N Cu Cu P P N N N N Cu Cu P P N N N N Cu Cu P P N N N N Cu Cu P P N N N N Cu Cu P P N N N N Cu Cu P P N N N N Cu P Te Bi Se Bi Te Te Bi Se Bi Te Te Bi Se Bi Te Te Bi Se Bi Te Te Bi Se Bi Te Te Bi Se Bi Te", "substrate_atoms": 64, "positions_from_the_learned_potential_A": [[3.82, 0.85, 7.32], [0.56, 3.77, 6.69], [3.85, 2.81, 7.31], [0.88, 5.03, 7.72], [1.56, 0.78, 7.71], [3.41, 6.77, 8.22], [2.5, 3.93, 8.04], [0.78, 2.26, 8.67], [2.21, 7.64, 8.93], [0.06, 5.79, 8.91], [1.16, 6.66, 9.79], [2.99, 0.95, 10.06], [3.72, 4.75, 9.94], [1.14, 2.89, 10.43], [0.01, 0.05, 11.1], [2.28, 5.67, 11.12], [4.45, 3.83, 11.09], [2.26, 1.92, 11.11], [3.35, 2.89, 11.89], [0.74, 4.79, 12.23], [1.49, 0.96, 12.23], [3.34, 6.71, 12.6], [2.22, 3.83, 13.34], [4.45, 1.92, 13.34], [2.22, 0.0, 13.34], [4.45, 5.75, 13.34], [1.11, 6.71, 14.07], [2.96, 0.96, 14.45], [3.71, 4.79, 14.45], [1.11, 2.88, 14.83], [4.45, 0.0, 15.56], [2.22, 5.75, 15.56], [4.45, 3.83, 15.56], [2.22, 1.92, 15.56], [3.34, 2.88, 16.3], [0.74, 4.79, 16.68], [1.49, 0.96, 16.68], [3.34, 6.71, 17.05], [2.22, 3.83, 17.79], [4.45, 1.92, 17.79], [2.22, 0.0, 17.79], [4.45, 5.75, 17.79], [1.11, 6.71, 18.52], [2.96, 0.96, 18.9], [3.71, 4.79, 18.9], [1.11, 2.86, 19.25], [0.03, 0.06, 20.02], [2.23, 5.77, 20.05], [4.45, 3.81, 20.02], [2.22, 1.9, 20.04], [3.34, 2.86, 20.73], [0.75, 4.78, 21.12], [1.48, 0.98, 21.15], [3.37, 6.82, 21.43], [2.32, 3.82, 22.1], [0.2, 3.64, 24.09], [2.21, 0.04, 22.27], [4.43, 5.83, 22.22], [1.16, 6.65, 22.97], [2.85, 0.88, 23.47], [3.62, 4.96, 23.27], [1.82, 3.22, 24.71], [1.94, 5.16, 24.12], [2.92, 2.37, 23.91], [4.08, 7.05, 53.79], [1.85, 0.66, 52.11], [4.08, 1.93, 50.31], [4.08, 7.04, 48.54], [1.85, 0.64, 46.85], [4.08, 1.94, 43.8], [4.08, 7.04, 42.11], [1.86, 0.65, 40.31], [4.08, 1.93, 38.53], [1.85, 3.2, 36.83], [1.86, 0.66, 33.79], [4.08, 1.93, 32.09], [4.08, 7.04, 30.32], [1.85, 0.64, 28.53], [4.08, 1.91, 26.85], [1.85, 3.22, 53.79], [4.08, 4.49, 52.11], [1.85, 5.76, 50.31], [1.85, 3.21, 48.54], [4.08, 4.48, 46.85], [1.86, 5.77, 43.8], [1.86, 3.21, 42.11], [4.08, 4.49, 40.31], [1.85, 5.76, 38.53], [4.08, 7.03, 36.83], [4.08, 4.49, 33.79], [1.86, 5.77, 32.09], [1.86, 3.2, 30.32], [4.08, 4.48, 28.53], [1.85, 5.75, 26.85]], "relaxed_positions_A": [[3.82, 0.85, 7.32], [0.56, 3.77, 6.69], [3.85, 2.81, 7.31], [0.88, 5.03, 7.72], [1.56, 0.78, 7.71], [3.41, 6.77, 8.22], [2.5, 3.93, 8.04], [0.78, 2.26, 8.67], [2.21, 7.64, 8.93], [0.06, 5.79, 8.91], [1.16, 6.66, 9.79], [2.99, 0.95, 10.06], [3.72, 4.75, 9.94], [1.14, 2.89, 10.43], [0.01, 0.05, 11.1], [2.28, 5.67, 11.12], [4.45, 3.83, 11.09], [2.26, 1.92, 11.11], [3.35, 2.89, 11.89], [0.74, 4.79, 12.23], [1.49, 0.96, 12.23], [3.34, 6.71, 12.6], [2.22, 3.83, 13.34], [4.45, 1.92, 13.34], [2.22, 0.0, 13.34], [4.45, 5.75, 13.34], [1.11, 6.71, 14.07], [2.96, 0.96, 14.45], [3.71, 4.79, 14.45], [1.11, 2.88, 14.83], [4.45, 0.0, 15.56], [2.22, 5.75, 15.56], [4.45, 3.83, 15.56], [2.22, 1.92, 15.56], [3.34, 2.88, 16.3], [0.74, 4.79, 16.68], [1.49, 0.96, 16.68], [3.34, 6.71, 17.05], [2.22, 3.83, 17.79], [4.45, 1.92, 17.79], [2.22, 0.0, 17.79], [4.45, 5.75, 17.79], [1.11, 6.71, 18.52], [2.96, 0.96, 18.9], [3.71, 4.79, 18.9], [1.1, 2.86, 19.25], [0.02, 0.07, 20.02], [2.22, 5.75, 20.04], [4.44, 3.81, 20.02], [2.21, 1.91, 20.04], [3.32, 2.87, 20.73], [0.75, 4.77, 21.13], [1.47, 0.98, 21.14], [3.36, 6.79, 21.39], [2.3, 3.83, 22.16], [0.23, 3.65, 24.01], [2.21, 0.02, 22.24], [4.43, 5.83, 22.21], [1.15, 6.67, 22.95], [2.96, 0.83, 23.4], [3.59, 4.97, 23.27], [1.81, 3.08, 24.63], [2.0, 5.31, 24.3], [2.97, 2.31, 23.88], [4.08, 7.02, 53.88], [1.86, 0.63, 52.19], [4.08, 1.9, 50.39], [4.08, 7.01, 48.62], [1.86, 0.61, 46.93], [4.09, 1.91, 43.88], [4.09, 7.01, 42.19], [1.86, 0.62, 40.4], [4.08, 1.9, 38.61], [1.86, 3.17, 36.92], [1.87, 0.63, 33.87], [4.09, 1.9, 32.18], [4.09, 6.96, 30.41], [1.9, 0.63, 28.65], [4.11, 1.82, 26.96], [1.86, 3.19, 53.88], [4.09, 4.46, 52.19], [1.86, 5.73, 50.39], [1.86, 3.17, 48.62], [4.09, 4.45, 46.93], [1.87, 5.74, 43.88], [1.86, 3.18, 42.19], [4.09, 4.45, 40.4], [1.86, 5.73, 38.61], [4.09, 7.0, 36.92], [4.09, 4.46, 33.87], [1.86, 5.74, 32.18], [1.87, 3.21, 30.35], [4.08, 4.45, 28.54], [1.86, 5.78, 26.85]], "largest_force_eV_per_A": 0.043}, "notes_on_the_results": {"warnings": ["Alone, the slab of CuPN₂ has states deep in its gap, as a face that isn't fully reconstructed does. Its bare levels, the dipole and the work may therefore be far from a real surface's, and so may the line-up where the crystals hardly bond.", "Spin–orbit coupling may close or invert Bi₂Te₂Se's gap, so its edges may be out by a few tenths of an eV.", "The joined cell has rearranged, moving an atom of Cu in CuPN₂ by 2.5 Å, and another search could end elsewhere.", "Alone, the slab of CuPN₂ has rearranged, moving an atom of Cu by 2.5 Å, much as in the joined cell. Its bare levels are that slab's, and the work is measured against it.", "The comparison with measurements had each search's own bare slabs and joined cell, so it doesn't test a work that is found this way.", "The comparison with measurements had no search of the whole zone, and took every spin–orbit shift from r²SCAN, so it doesn't test how the edges of Bi₂Te₂Se are found here."], "why_null": "Values of bare_ionisation_energy_eV, bare_electron_affinity_eV, valence_offset_eV, conduction_offset_eV, work_of_separation_J_per_m2, interface_dipole_eV and alignment that aren't known to be sound are left out."}, "run_times": ["structure search with the learned potential PET-MAD and D3 (94 atoms): 307 s on 16 vCPUs (AMD EPYC).", "r²SCAN+rVV10 potentials and edges of a bulk crystal in our DFT code, 2 runs (5 to 8 atoms): 6 to 8 s each on 16 vCPUs (AMD EPYC).", "HSE06 band edges of a bulk crystal in our DFT code, 2 runs (5 to 8 atoms): 8 to 10 s each on 16 vCPUs (AMD EPYC).", "r²SCAN+rVV10 relaxation of a slab in our DFT code, 3 runs (30 to 94 atoms): 23 to 178 s each on 16 vCPUs (AMD EPYC, Intel Xeon).", "r²SCAN+rVV10 single point of a slab in our DFT code, 3 runs (30 to 94 atoms): 31 to 162 s each on 16 vCPUs (AMD EPYC).", "r²SCAN+rVV10 single point of the table's slab in our DFT code (64 atoms): 78 s on 16 vCPUs (Intel Xeon).", "r²SCAN+rVV10 single point of a slab in our DFT code, 2 runs (94 atoms): 283 to 427 s each on 16 vCPUs (Intel Xeon).", "r²SCAN+rVV10 single point of a slab in our DFT code, 2 runs (30 to 64 atoms): 43 to 110 s each on 8 vCPUs (AMD EPYC, Intel Xeon).", "potentials and band edges of a bulk crystal in our DFT code, in r²SCAN+rVV10, 2 runs (5 to 8 atoms): 4 to 6 s each on 16 vCPUs (AMD EPYC, Intel Xeon).", "search of a film's placings with the learned potential PET-MAD and D3 (94 atoms): 91 s on 16 vCPUs (AMD EPYC).", "r²SCAN+rVV10 relaxation of a slab in our DFT code (94 atoms): 567 s on 16 vCPUs (Intel Xeon).", "HSE06 band edges of CuPN₂, at listed points and over the zone, in our DFT code (8 atoms): 13 s on 16 vCPUs (AMD EPYC).", "HSE06 band edges of Bi₂Te₂Se, at listed points and over the zone, in our DFT code (5 atoms): 17 s on 16 vCPUs (Intel Xeon).", "HSE06 band edges of Bi₂Te₂Se over the zone, without and with spin–orbit coupling, each started from r²SCAN, in our DFT code (5 atoms): 172 s on 16 vCPUs (Intel Xeon)."]}